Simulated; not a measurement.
{"formula": "Fr3Hg2F9", "space_group": "P-3m1", "property": "magnetic ground state among collinear orders", "method": {"name": "r²SCAN", "program": "dft", "known_error": "On insulators without a U in our tests, it told rightly whether a magnet has a net moment or is an antiferromagnet in 124 of 135, missed measured ordered moments by 0.4 μB on average, and gave an order to 9 of 22 that really have none."}, "notes": ["The moments are spins alone, and a site's is that within a sphere whose radius is about 0.4 of its atom's shortest bond.", "A label such as F1 counts that element's sites, in the structure's order.", "The values with spin–orbit coupling rest on a further run, with no atom moved and the spins started along c. All the others leave it out.", "Nearly all the compounds of Fr from which the hull is built are copies of like elements' compounds, so a missing competing phase is likelier than usual."], "caution": "Some of these results are doubtful; see the notes after them.", "structure": {"cell": {"a": 6.481, "c": 8.183}, "sites": [["Fr", "1a", 0, 0, 0], ["Fr", "2d", "1/3", "2/3", 0.3649], ["Hg", "2d", "1/3", "2/3", 0.8504], ["F", "3e", 0.5, 0, 0], ["F", "6i", 0.1779, 0.8221, 0.7025]], "relaxed_in": "r²SCAN", "starting_structure": "a guess, made by putting other elements into another crystal's structure, with its cell estimated from like compounds, by learned potentials and a fit to DFT's volumes"}, "values": {"magnetic_order": "antiferromagnetic", "kind_of_order_is_decided_in_this_method": true, "net_moment_μB_per_formula_unit": 0.0, "site_moments_μB": {"Hg": [0.23, -0.23], "F1": [0.13, -0.13, 0.0], "F2": [0.16, -0.16, 0.12, -0.12]}, "with_spin_orbit": {"sizes_of_spin_moments_μB": {"Hg": 0.22, "F": {"from": 0.0, "to": 0.15}}}, "without_it_on_the_same_k_points": {"sizes_of_spin_moments_μB": {"Hg": 0.23, "F": {"from": 0.0, "to": 0.16}}}, "list_of_orders": [{"order": "the ground state's order (spins opposed in 1/3 of the Hg–Hg pairs at 4.48 Å and 1/3 at 6.84 Å)", "energy_meV_per_magnetic_atom": -9.1}, {"order": "spins opposed in 1/3 of the Hg–Hg pairs at 4.48 Å and 2/3 at 6.84 Å", "energy_meV_per_magnetic_atom": -9.0}, {"order": "parallel spins", "energy_meV_per_magnetic_atom": 0}, {"order": "spins opposed in none of the Hg–Hg pairs at 4.48 Å and all at 6.84 Å", "energy_meV_per_magnetic_atom": 0.1}]}, "ground_state": {"method": "r²SCAN", "program": "dft", "energy_above_hull_meV_per_atom": 32}, "notes_on_the_results": {"notes": ["By their coarse meshes of k-points, the list's energies can be several meV off.", "Spins are opposed in 1/3 of the Hg–Hg pairs at 4.47 Å and in 2/3 at 6.48 Å. The spins form (100) layers 1.9 to 3.7 Å apart, two up and two down. The pairs that F bridges at over 140° are Hg–F–Hg at 4.47 Å (180°), 1/3 opposed.", "This is the lowest state found from nine collinear starts. The list's distances and energies, per Hg, are from rougher runs with fewer k-points, on the structure relaxed from parallel spins. With the two compared states relaxed and with the full k-points, this state lies 13.7 meV per Hg below parallel spins. The list leaves out the state without moments, which lies at +30.", "In its magnetic order, a distortion strains the crystal by up to 1.2% and shifts atoms by up to 0.02 Å, which is averaged out in the structure that is given. Before that averaging, Hg has 6 F at 2.10 to 2.25 Å.", "The ground state's band edges weren't searched for again with spin–orbit coupling, so its gap with that may be too wide.", "In r²SCAN, a gap as narrow as this crystal's is often half the real one, or less."]}}